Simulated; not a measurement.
{"formula": "Ag3PO4", "space_group": "C2/c", "property": "band gap", "method": {"name": "HSE06, without phonons or spin–orbit coupling, but for the values that name the coupling", "program": "dft", "known_error": "In our tests on 80 compounds of Cu or Ag, HSE06 missed the measured gap by 0.35 eV on average, and was usually too narrow."}, "notes": ["HSE06's band edges were sought on its k-mesh, at points where the ground state's bands lie at or near their edges, and where its own levels pointed to a narrower gap. So a place that symmetry doesn't fix is usually taken from those bands, and is only rough.", "Coordinates of k are in the reciprocal axes of the conventional cell."], "structure": {"cell": {"a": 9.996, "b": 4.942, "c": 9.988, "beta": 116.16}, "sites": [["Ag", "4a", 0, 0, 0], ["Ag", "8f", 0.2369, 0.447, 0.0955], ["P", "4e", 0, 0.5084, 0.25], ["O", "8f", 0.084, 0.3278, 0.389], ["O", "8f", 0.1124, 0.312, 0.7224]], "relaxed_in": "r²SCAN", "starting_structure": "a guess, made by putting other elements into another crystal's structure, and relaxing or resizing it with learned potentials"}, "values": {"band_gap_eV": 1.77, "gap_type": "indirect", "valence_top_at": "near k = (0, 0.58, 0)", "conduction_bottom_at": "Γ", "least_direct_gap_eV": 2.4, "least_direct_gap_at": "Γ", "band_gap_with_spin_orbit_eV": 1.77}, "ground_state": {"method": "r²SCAN", "program": "dft", "energy_above_hull_meV_per_atom": 0, "band_gap_eV": 0.76, "magnetic_order": "none"}, "notes_on_the_results": {"notes": ["Spin–orbit coupling doesn't change the gap in r²SCAN on this structure, and so is taken not to change HSE06's."]}, "run_times": {"this_property": ["HSE06 single point with band energies (16 atoms, 64 k-points, bands at 4 k-points): 31 s on 16 vCPUs (AMD EPYC).", "r²SCAN+SOC single point with band energies (16 atoms, 64 k-points, with a search for the band edges over many further k-points): 16 s on 16 vCPUs (AMD EPYC).", "Together these used 13 vCPU-minutes.", "Of these, the runs added for a study of the band edges with spin–orbit coupling (methods run: r²SCAN+SOC) used 4.3 vCPU-minutes.", "A calculation may also rest on runs that weren't added for it."]}}